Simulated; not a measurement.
{"property": "wetting of a surface by a metal: the energies of its first pseudomorphic layers", "metal": "Co", "substrate": "monolayer h-BN", "series": ["Whole layers on monolayer h-BN, by the metal", "Whole layers of Co, by the substrate"], "slab": "It's one free-standing layer. Its cell has 2 atoms.", "method": "Plane-wave PAW DFT, with a dipole correction, a 19×19 k-mesh and 0.15 eV of Gaussian smearing, from which the energies are extrapolated to none. r²SCAN+rVV10 (cutoff 510 eV) chose the structures. PBEsol (510 eV) and rev-vdW-DF2 (510 eV) relaxed those again wherever they give a value, with no wider search. Each of these has its own lattice constant. In the DFT code each final energy had a search for lower electronic states with collinear spins, which doesn't try every magnetic order. There is no spin–orbit, zero-point or thermal term, and no vibrations were calculated. The free atom is in each method's lowest state, which needn't be the real atom's.", "search": "Each layer has one atom in the face's smallest cell. It was relaxed from several symmetric places on each of the lowest stacks so far. Each method then relaxed the best again from a shifted start with no symmetry, while the other places may be saddles. Structures in which the metal tears the sheet weren't searched for, and can lie lower. The face's smallest cell allows nothing with a longer period, such as a slightly denser or looser layer, a dislocation, a ripple, or an alloy or antiferromagnetic order within a layer, any of which could lie lower. The clean face is unreconstructed too, which favours wetting where the real one reconstructs.", "definitions": "A layer's energy is the best stack's with it less the best without it, for each atom, over the unstrained bulk metal. If the first is negative, a whole layer is lower than large islands on this bare surface, so the metal wets it in equilibrium. If it's positive, this pseudomorphic layer alone doesn't wet.", "known_errors": "This method missed our own mark against measurements. In r²SCAN+rVV10 the first layer's sign gave the observed growth in 29 of 35 pairs, and wrongly said 'wets' in 1 and 'does not wet' in 5, while guessing that metals alone are wetted gets 29. Most of the latter misses are cobalt's. Real growth needn't be in equilibrium, and no nitride or carbide was among those pairs. On twelve of their own faces, metals' layers, which should be zero, were within 0.04 eV of it (about 1% of their cohesive energies). The smallest cell can hold a layer that isn't stable. ", "layers'_energies_over_the_bulk_metal_eV": {"layer 1": {"r²SCAN+rVV10": 1.59, "PBEsol": 1.81, "rev-vdW-DF2": 1.63}, "layer 2": {"r²SCAN+rVV10": -0.21, "PBEsol": -0.46, "rev-vdW-DF2": -0.29}, "layer 3": {"r²SCAN+rVV10": 0.07, "PBEsol": 0.06, "rev-vdW-DF2": 0.05}}, "agreement_on_the_sign": {"layer 1": "all 3 methods agree", "layer 2": "all 3 methods agree", "layer 3": "all 3 methods agree"}, "first_layer's_change_of_the_surface_energy_J_per_m2": {"r²SCAN+rVV10": 4.72, "PBEsol": 5.34, "rev-vdW-DF2": 4.78}, "first_layer's_binding_against_free_atoms_eV": {"r²SCAN+rVV10": 3.3, "PBEsol": 4.01, "rev-vdW-DF2": 3.54}, "free_atom's_unpaired_electrons": {"r²SCAN+rVV10": 3.0, "PBEsol": 3.0, "rev-vdW-DF2": 3.0}, "bulk_metal_cohesive_energy_eV": {"r²SCAN+rVV10": 4.89, "PBEsol": 5.82, "rev-vdW-DF2": 5.17}, "fcc_Co_over_the_hcp_that_is_the_reference_eV": {"r²SCAN+rVV10": -0.04, "PBEsol": 0.02, "rev-vdW-DF2": 0.02}, "in_r²SCAN+rVV10": {"surface_cell_ang": [[2.5, 0.0], [1.25, 2.165]], "bulk_metal": "hcp, with a = 2.464 Å and c = 4.007 Å", "principal_strains_of_the_layers_percent": {"against its own hcp (0001)": [1.4, 1.4]}, "clean_slab": {"highest_filled_and_lowest_empty_level_on_the_mesh_from_the_vacuum_eV": [-6.09, -0.84]}, "with 1 layer": {"neighbours_beneath_from_the_first_layer_up": ["1 N at 3.11 Å, 1 B at 3.34 Å, 1 B at 3.42 Å and 1 B at 3.50 Å"], "top_layer's_other_places_over_this_one_eV": {"1 B at 3.57 Å, 2 N at 3.65 Å, 2 B at 3.78 Å and 1 N at 3.86 Å": 0.03}, "bader_charges_from_the_first_layer_up_e": [0.01], "Hirshfeld_moments_from_the_first_layer_up_muB": [1.95], "top_layer's_d_band_centre_within_-10_to_8_eV_of_the_Fermi_level_eV": -1.48, "work_function_eV": 4.65, "atoms_ang": ["B -0.074 -0.003 1.613", "N 1.176 0.719 1.601", "Co 1.398 0.727 4.706"]}, "with 2 layers": {"neighbours_beneath_from_the_first_layer_up": ["1 N at 2.16 Å and 3 B at 2.51 Å, and straight above N at a depth of 2.16 Å", "3 Co at 2.36 Å, and straight above B at a depth of 3.93 Å"], "bader_charges_from_the_first_layer_up_e": [0.09, 0.01], "Hirshfeld_moments_from_the_first_layer_up_muB": [1.72, 1.88], "top_layer's_d_band_centre_within_-10_to_8_eV_of_the_Fermi_level_eV": -1.91, "work_function_eV": 5.03, "atoms_ang": ["B 0.037 0.001 2.175", "N 1.287 0.723 2.071", "Co 1.287 0.723 4.234", "Co 3.786 2.166 6.106"]}, "with 3 layers": {"neighbours_beneath_from_the_first_layer_up": ["1 N at 2.16 Å and 3 B at 2.51 Å, and straight above N at a depth of 2.16 Å", "3 Co at 2.42 Å, and straight above B at a depth of 4.00 Å", "3 Co at 2.40 Å, and straight above Co at a depth of 3.86 Å"], "bader_charges_from_the_first_layer_up_e": [0.07, 0.06, -0.03], "Hirshfeld_moments_from_the_first_layer_up_muB": [1.68, 1.78, 1.81], "top_layer's_d_band_centre_within_-10_to_8_eV_of_the_Fermi_level_eV": -1.58, "work_function_eV": 4.95, "atoms_ang": ["B 0.037 0.002 2.157", "N 1.287 0.724 2.053", "Co 1.287 0.723 4.215", "Co 3.786 2.165 6.152", "Co 5.036 2.887 8.075"]}}, "run_times": ["r²SCAN+rVV10 scan of a sheet's lattice constant in the DFT code (2 atoms): 7 s on 8 vCPUs (AMD EPYC).", "r²SCAN+rVV10 relaxation of a clean slab (2 atoms): 11 s on 16 vCPUs (AMD EPYC).", "r²SCAN+rVV10 relaxation of whole layers, with the search for lower states, in the DFT code, 21 runs (3 to 5 atoms): 66 to 223 s each on 8 vCPUs (AMD EPYC).", "r²SCAN+rVV10 relaxation of whole layers from a shifted start, with no symmetry, in the DFT code, 3 runs (3 to 5 atoms): 25 to 39 s each on 8 vCPUs (AMD EPYC).", "PBEsol scan of a sheet's lattice constant in the DFT code (2 atoms): 7 s on 8 vCPUs (AMD EPYC).", "PBEsol relaxation of a clean slab (2 atoms): 3 s on 16 vCPUs (AMD EPYC).", "PBEsol relaxation of whole layers, with the search for lower states, in the DFT code, 3 runs (3 to 5 atoms): 26 to 37 s each on 8 vCPUs (AMD EPYC).", "PBEsol relaxation of whole layers from a shifted start, with no symmetry, in the DFT code, 3 runs (3 to 5 atoms): 12 to 28 s each on 8 vCPUs (AMD EPYC).", "rev-vdW-DF2 scan of a sheet's lattice constant in the DFT code (2 atoms): 8 s on 8 vCPUs (AMD EPYC).", "rev-vdW-DF2 relaxation of a clean slab (2 atoms): 3 s on 16 vCPUs (AMD EPYC).", "rev-vdW-DF2 relaxation of whole layers, with the search for lower states, in the DFT code, 3 runs (3 to 5 atoms): 29 to 37 s each on 8 vCPUs (AMD EPYC).", "rev-vdW-DF2 relaxation of whole layers from a shifted start, with no symmetry, in the DFT code, 3 runs (3 to 5 atoms): 17 to 22 s each on 8 vCPUs (AMD EPYC).", "r²SCAN+rVV10 single point of a clean slab, with the search for lower states, in the DFT code (2 atoms): 10 s on 16 vCPUs (AMD EPYC).", "r²SCAN+rVV10 states of a free atom in the DFT code (1 atoms): 152 s on 8 vCPUs (AMD EPYC).", "r²SCAN+rVV10 relaxation of a bulk metal in the DFT code, 2 runs (1 to 2 atoms): 13 to 14 s each on 8 vCPUs (AMD EPYC).", "PBEsol single point of a clean slab, with the search for lower states, in the DFT code (2 atoms): 9 s on 16 vCPUs (AMD EPYC).", "PBEsol states of a free atom in the DFT code (1 atoms): 52 s on 8 vCPUs (AMD EPYC).", "PBEsol relaxation of a bulk metal in the DFT code, 2 runs (1 to 2 atoms): 7 to 13 s each on 8 vCPUs (AMD EPYC).", "rev-vdW-DF2 single point of a clean slab, with the search for lower states, in the DFT code (2 atoms): 11 s on 16 vCPUs (AMD EPYC).", "rev-vdW-DF2 states of a free atom in the DFT code (1 atoms): 67 s on 8 vCPUs (AMD EPYC).", "rev-vdW-DF2 relaxation of a bulk metal in the DFT code, 2 runs (1 to 2 atoms): 10 to 15 s each on 8 vCPUs (AMD EPYC)."]}